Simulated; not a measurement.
{"property": "local vibrational modes of a defect", "host": "cubic BN", "formula": "BN", "defect": "S on a site of N paired with an interstitial H", "symbol": "S_N–H_i", "charge": "0", "space_group_of_the_host": "F-43m", "series": ["Local modes of an interstitial H paired with another defect, in cubic BN", "Local modes of S_N–H_i in cubic BN, by charge", "Local modes of S_N–H_i(0) across hosts"], "method": "Every value is calculated by DFT, and not measured, in the plane-wave PAW program VASP 6.6.1, and is in the meta-GGA r²SCAN unless it's under another method's name. The cell has 96 sites, on the lattice of r²SCAN in our DFT code, with one mean-value k-point, a cutoff of 500 eV and the PAW files B_GW, H_GW, N_GW_new and S_GW. Each run began with a rough one in PBEsol. The form and spin that it starts from were the lowest at this charge in HSE06, in a search of many sites, shapes and spins in our DFT code, on an earlier build, in which this charge is stable for some Fermi levels. That leaves out states whose carrier spreads into the host's bands. Such a search misses a lower form in about 4% of cases. r²SCAN relaxed that start, and moved the light atom (H#1) by ±0.02 Å along three axes. The other force constants began as the perfect supercell's in r²SCAN, with guessed springs for new bonds. Those that a local mode needs were then calculated, by further moves along it, until at least 95% of it lay along calculated moves. That analysis is by our own code. To compare methods, the screened hybrid HSE06 and the GGAs PBEsol and RPBE were each set to relax the defect in that cell, and to move it there along the highest of those modes, up to three (only the highest of a degenerate set), allowing for a small change in their shape. All keep that one lattice. Each method's own would change its values. A stretch's anharmonic levels solve Schrödinger's equation on r²SCAN's curve along that mode alone. That leaves out its coupling to bends, rotation and the neighbours' own motion, which matters most for H between two atoms or in a strong hydrogen bond. There is no dispersion term, spin–orbit coupling, temperature or zero-point expansion of the lattice.", "lab_check": "For modes of H, r²SCAN passed a check against 43 measured lines, mostly stretches, in Si, Ge, III–V and II–VI compounds and oxides. Taking the anharmonic fundamental where one is given, it was 3.3% off on average and 12% at worst, and its changes between defects in one host were 15% off, with the right sign in all 61 that were over 3%. Ten of those stretches have only a harmonic value, which was 5% too high on average. With the same anharmonic shifts, HSE06 was about 4% off (mostly too high), PBEsol 6% (mostly too low) and RPBE 3%. Over both H and heavier atoms, 45 isotope shifts were 4.6% off. Most of the measured lines were read in abstracts, reviews and tables, and no mode in a gap of the host's bands was among them.", "known_error": "In 95 defects in oxides, nitrides and other crystals with wide gaps, a cell of about twice this size changed local modes by 0.5% on average and 2.6% at most, but for one that relaxed otherwise. A 2×2×2 k-mesh changed those of about 120 defects by 0.2% on average and 3% at most. Harder PAW files at 950 eV changed 115 defects' modes by 0.5% on average and 7% at most. Moving every atom changed three defects' by at most 0.2%. A mode near a band's edge can count as local in one cell and not in another, and one can be missed if it's weakly localised, above all in a gap, or if it lies mostly on a displaced neighbour. Under 1,000 cm⁻¹ HSE06's values, which come from its forces, are now and then rough. ", "definitions": "A local mode here lies outside the perfect crystal's phonon bands (over 1% above their top, or in a gap and 2.5% clear of them), and has at least 30% of its kinetic energy on the light atoms and their neighbours. The defect's other atoms may have modes of their own, which are given apart, and only where they were calculated and lie over 2% above the bands. The point group is that of the atoms within about 3 Å of the defect, to 0.05 Å. Modes that it makes degenerate are given as one, at their mean, since the cell's shape and its k-points can split them, and can lower the point group too. Wavenumbers are harmonic unless they're called anharmonic, and are for each element's commonest isotope. Whether a mode shows in infrared absorption or Raman scattering isn't calculated. A light atom's force constants and own wavenumbers are with every other atom held, along its three principal axes, and aren't lines of a spectrum. Its quartiles are those of the wavenumbers among which its kinetic energy along that axis is shared once all atoms move. Inside the host's bands these are rough, since they rest mostly on the perfect crystal's force constants, and are no sharp lines. A small v is a vacancy.", "structure_in_r²SCAN": {"shape": "One S lies on a 4-fold site of N, with 4 B at 1.77 to 1.98 Å. One H lies between the sites, with 1 B at 1.14 Å. Those two atoms are 3.12 Å apart.", "point_group": "C3v", "atoms_Å": {"H#1": "0.000 0.000 0.000", "B#2": "0.655 0.660 0.657", "S#3": "1.802 1.804 1.805"}, "largest_force_left_eV/Å": 0.003}, "electrons_in_r²SCAN": {"net_spin_μB": 0, "least_gap_within_one_spin_at_the_k_point_eV": 3.98, "energies_of_other_net_spins_above_it_unrelaxed_eV": {"2 μB": 4.19}}, "top_of_the_host's_phonon_bands_in_r²SCAN": "1312 cm⁻¹, from the force constants of a perfect cell of 216 sites. Those lack the long-range field of the longest longitudinal optical waves, which may lie higher, or in a gap. Without that field a gap among the optical bands can also close, and a mode in it then isn't listed.", "local_modes": [{"r²SCAN_wavenumber_cm⁻¹": 2923, "degeneracy": 1, "lies": "123% above the host's phonon bands", "motion": "It mainly stretches B#2–H#1.", "shares_of_its_kinetic_energy": {"H#1": 0.95, "B#2": 0.04}, "moves_for_a_longest_of_1": {"H#1": "-0.58 -0.58 -0.57", "B#2": "0.04 0.04 0.04"}, "changes_of_bonds_with_those_moves": {"H#1–B#2": 1.06}, "direction_of_H#1's_move": "0° from a ⟨111⟩ direction", "isotopes_in_r²SCAN": [{"change": "D in place of H at H#1", "wavenumber_cm⁻¹": 2120, "shift_cm⁻¹": -803.2, "ratio_of_H's_to_D's": 1.379}, {"change": "¹⁰B in place of ¹¹B at B#2", "wavenumber_cm⁻¹": 2929, "shift_cm⁻¹": 5.7}], "anharmonic_in_r²SCAN": {"fundamental_cm⁻¹": 2871, "change_from_the_harmonic_%": -1.8, "first_overtone_cm⁻¹": 5688, "fundamental_with_D_cm⁻¹": 2092, "ratio_of_H's_to_D's": 1.372, "change_in_B#2–H#1_in_Å_and_energy_in_eV": ["-0.282 1.943", "-0.141 0.370", "0.000 0.000", "0.141 0.241", "0.282 0.803", "0.423 1.531"], "notes": ["Of the terms that are left out, the neighbours' giving way to its mean pull would by itself lower it by roughly 1%."]}, "by_method_cm⁻¹": {"r²SCAN": 2923, "HSE06": 2973, "PBEsol": 2786, "RPBE": 2837}, "methods'_range_as_%_of_their_mean": 6.5}, {"r²SCAN_wavenumber_cm⁻¹": 1909, "degeneracy": 2, "split_in_this_cell_into_cm⁻¹": [1912, 1905], "lies": "45% above the host's phonon bands", "motion": "H#1 moves across its bond to B#2: a bend, or wag.", "shares_of_its_kinetic_energy": {"H#1": 0.94}, "isotopes_in_r²SCAN": [{"change": "D in place of H at H#1", "wavenumber_cm⁻¹": 1399, "shift_cm⁻¹": -509.3, "ratio_of_H's_to_D's": 1.364}], "by_method_cm⁻¹": {"r²SCAN": 1912, "HSE06": 1938, "PBEsol": 1865, "RPBE": 1883}, "methods'_range_as_%_of_their_mean": 3.8}], "light_atoms_in_r²SCAN": [{"atom": "H#1", "neighbours_Å": {"B#2": 1.139}, "principal_axes": [{"axis": "-0.58 -0.58 -0.57", "force_constant_eV/Å²": 30.3, "own_wavenumber_cm⁻¹": 2857, "quartiles_cm⁻¹": [2920, 2920, 2920]}, {"axis": "-0.81 0.33 0.49", "force_constant_eV/Å²": 12.9, "own_wavenumber_cm⁻¹": 1865, "quartiles_cm⁻¹": [1910, 1910, 1910]}, {"axis": "0.09 -0.75 0.66", "force_constant_eV/Å²": 12.8, "own_wavenumber_cm⁻¹": 1858, "quartiles_cm⁻¹": [1910, 1910, 1910]}], "harmonic_zero_point_energy_saved_by_D_meV": 117}], "bonds_by_method_Å": {"H#1–B#2": {"r²SCAN": 1.139, "HSE06": 1.138, "PBEsol": 1.163, "RPBE": 1.154}}, "host_crystal": {"primitive_cell_Å": ["1.8049 -1.8049 0.0000", "-1.8049 0.0000 -1.8049", "1.8049 1.8049 0.0000"], "supercell_matrices": {"96 sites": [[2, -2, 0], [4, 3, 3], [-2, 1, 3]]}}, "run_times": ["r²SCAN relaxation, force constants and local modes, in VASP, in the small cell (97 atoms): 1,047 s on 16 vCPUs (Intel Xeon).", "HSE06 relaxation and displacements, in VASP, in the small cell (97 atoms): 1,070 s on 16 vCPUs (AMD EPYC).", "PBEsol relaxation and displacements, in VASP, in the small cell (97 atoms): 154 s on 16 vCPUs (AMD EPYC).", "RPBE relaxation and displacements, in VASP, in the small cell (97 atoms): 175 s on 16 vCPUs (AMD EPYC).", "r²SCAN single point at another spin, in VASP, in the small cell (97 atoms): 123 s on 16 vCPUs (Intel Xeon)."]}